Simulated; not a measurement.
{"property": "nucleation of a metal on a surface: a small cluster, flat against heaped", "metal": "Mo", "atoms": 3, "substrate": "monolayer MoSe₂", "series": ["Mo clusters on monolayer MoSe₂, by the number of atoms", "Clusters of 3 atoms on monolayer MoSe₂, by the metal", "Clusters of 3 Mo atoms, by the substrate"], "slab": "It's one free-standing layer. Its cell has 48 atoms.", "method": "Plane-wave PAW DFT, with a dipole correction, a 2×2 k-mesh and 0.03 eV of Gaussian smearing, from which the energies are extrapolated to none. r²SCAN+rVV10 (cutoff 450 eV) chose the structures. PBEsol (420 eV) and rev-vdW-DF2 (420 eV) relaxed those again wherever they give a value, with no wider search. Each of these has its own lattice constant. In the DFT code each final energy had a search for lower electronic states with collinear spins, which doesn't try every magnetic order. There is no spin–orbit, zero-point or thermal term, and no vibrations were calculated. The free atom is in each method's lowest state, which needn't be the real atom's.", "search": "The learned potentials PET-MAD-S v1.6.0 and PET-OMat-S v1.0.0 (with D3) and a third one relaxed 370 random, grown and altered starts, and any that split or came within 4.3 Å of its periodic image was dropped. r²SCAN+rVV10 at 450 eV on a 1×1 k-mesh shifted off Γ began to relax 15 of their low structures, and went on with 8, of which 4 had the full settings. A potential also chose some of the relaxations' steps, but every structure here ends on DFT's own forces (at most 0.06 eV/Å, or 0.08 in the other relaxed methods). In PBEsol and rev-vdW-DF2 the lone adatom is a lower one, at another site or spin than the one that is printed, from a separate search for its diffusion in the same cell. The clusters had no such search, so that is left out of the agreement on the binding's sign.", "definitions": "A cluster is heaped if an atom sits on top of others, or stands over 1.2 Å above one and clearly further from the slab, so an upright one counts. Any other is called flat, and can be tilted, puckered or even three-dimensional. Either may be a saddle. One under which a bond of the slab has parted counts apart, as reacted. Reactions, alloying and defects weren't searched for. But for their difference, the energies are of the lower of flat and heaped, and a positive binding is a gain.", "known_errors": "This method missed our own marks against measurements. In r²SCAN+rVV10, dimers' binding on metals had a median error of 47% (0.09 eV; always guessing the measured median gives 34%), too strong in 6 of 14, with the right sign in 10 of 11 changes over 0.1 eV. Lone atoms' binding, nearly all on metals, had a median error of 26% (0.53 eV; always guessing the measured median gives 15%), too strong in 21 of 26, with the right sign in 48 of 62 changes over 0.1 eV. Whether the flat cluster of six is the lower gave the observed wetting in 50 of 59 pairs, and wrongly said 'wets' in 9 and 'does not wet' in 0, while guessing that metals alone are wetted gets 50. No nitride, silica or passivated face was among these. A search of twice the effort from another seed, on 25 random pairs of this sort, ended over 0.1 eV lower for 8 of 129 structures and as much higher for 1 (by at most 1.2 eV, or 11% of that one's binding against free atoms). It found 6 forms that the first hadn't, and missed 3. With a denser mesh (and a metal one layer thicker) or a wider sheet, the binding per atom of 12 clusters of four against free atoms moved by at most 0.09 eV (2%). Heaped less flat moved by at most 0.11 eV (10% of its mean size), but for one case whose new search missed the lowest heap, by 2.0 eV.", "doubts": ["Some of these results are doubtful; see the notes after them."], "note": "Its flat form's atoms differ in height by 1.1 Å, so that form isn't a level layer.", "energies_eV": {"heaped less flat, for the whole cluster (positive if flat is lower)": {"r²SCAN+rVV10": 0.09, "PBEsol": 0.14, "rev-vdW-DF2": 0.02}, "binding per atom, against lone adatoms": {"r²SCAN+rVV10": 1.37, "PBEsol": 2.04, "rev-vdW-DF2": 2.03}, "binding of the last atom, against a lone adatom": {"r²SCAN+rVV10": 2.12, "PBEsol": 3.03, "rev-vdW-DF2": 2.79}, "energy per atom over the bulk metal": {"r²SCAN+rVV10": 3.65, "PBEsol": 3.63, "rev-vdW-DF2": 3.51}, "binding per atom, against free atoms": {"r²SCAN+rVV10": 2.33, "PBEsol": 3.49, "rev-vdW-DF2": 3.25}}, "agreement_on_the_sign": {"heaped less flat, for the whole cluster (positive if flat is lower)": "too close to tell, as a value is within 0.05 eV of zero"}, "reacted_over_the_lowest_intact_in_r²SCAN+rVV10_eV": -3.5, "structures_in_r²SCAN+rVV10": {"surface_cell_ang": [[13.22, 0.0], [6.61, 11.44]], "flat": {"shape": "planar", "raised_atoms": 0, "distances_between_neighbours_ang": [2.07, 2.42, 2.52], "each_atom's_nearest_in_the_slab_ang": ["Se 2.44, Se 2.49, Se 2.56", "Se 2.64, Se 2.87", "Se 2.65"], "heights_over_the_clean_slab's_highest_atom_but_H_ang": [1.52, 2.21, 2.6], "largest_move_of_a_slab_atom_but_H_ang": 0.23, "bader_charge_e": 1.04, "atoms'_Hirshfeld_moments_muB": [1.2, 0.4, -0.4], "moment_of_the_cell_muB": 2.0, "highest_filled_and_lowest_empty_level_on_the_mesh_from_the_vacuum_eV": [-4.29, -3.85], "binding_within_the_cluster_lifted_off_and_frozen_eV": 4.0, "binding_of_that_frozen_cluster_to_the_slab_eV": 3.0, "distance_to_its_periodic_image_ang": 10.9, "atoms_from_its_middle_ang": ["Mo -1.31 0.43 -0.59", "Mo 0.48 -1.22 0.10", "Mo 0.82 0.79 0.49"], "nearest_slab_atoms_ang": ["Se -1.43 -1.55 -2.02", "Se 0.38 1.62 -1.98", "Se -3.12 1.50 -2.04", "Se 1.92 -1.40 -2.10", "Mo -1.39 0.48 -3.69"]}, "heaped": {"shape": "planar", "raised_atoms": 1, "distances_between_neighbours_ang": [2.08, 2.34, 2.44], "each_atom's_nearest_in_the_slab_ang": ["Se 2.74", "Se 2.49, Se 2.55, Se 2.55", "Se 4.16"], "heights_over_the_clean_slab's_highest_atom_but_H_ang": [2.81, 1.61, 3.93], "largest_move_of_a_slab_atom_but_H_ang": 0.15, "bader_charge_e": 0.73, "atoms'_Hirshfeld_moments_muB": [0.9, 1.0, -0.8], "moment_of_the_cell_muB": 2.0, "highest_filled_and_lowest_empty_level_on_the_mesh_from_the_vacuum_eV": [-4.1, -3.63], "binding_within_the_cluster_lifted_off_and_frozen_eV": 4.07, "binding_of_that_frozen_cluster_to_the_slab_eV": 2.84, "distance_to_its_periodic_image_ang": 11.5, "atoms_from_its_middle_ang": ["Mo 1.12 0.65 0.03", "Mo -0.72 -0.42 -1.17", "Mo -0.40 -0.23 1.14"], "nearest_slab_atoms_ang": ["Se 0.98 0.56 -2.70", "Se -2.50 0.53 -2.73", "Se -0.78 -2.44 -2.73", "Mo -0.79 -0.46 -4.40"]}, "reacted": {"shape": "planar", "distances_between_neighbours_ang": [2.18, 2.44, 2.45], "each_atom's_nearest_in_the_slab_ang": ["Se 2.51, Se 2.57, Se 2.87", "Se 2.59, Mo 2.60, Se 2.66, Se 2.66", "Se 2.51, Se 2.57, Se 2.88"], "heights_over_the_clean_slab's_highest_atom_but_H_ang": [1.52, 0.39, 1.5], "slab_bonds_parted": {"Mo–Se": 3}, "largest_move_of_a_slab_atom_but_H_ang": 3.07, "bader_charge_e": 1.69, "atoms'_Hirshfeld_moments_muB": [-0.1, 0.6, -0.2], "moment_of_the_cell_muB": 0.0, "highest_filled_and_lowest_empty_level_on_the_mesh_from_the_vacuum_eV": [-4.4, -4.05], "distance_to_its_periodic_image_ang": 11.0, "atoms_from_its_middle_ang": ["Mo 1.09 -0.64 0.38", "Mo -1.09 -0.62 -0.75", "Mo 0.01 1.26 0.37"], "nearest_slab_atoms_ang": ["Se 1.37 2.70 -1.16", "Se 3.00 -0.15 -1.17", "Se -1.02 -0.59 1.84", "Mo -2.13 -1.22 -3.05", "Se -3.67 -0.20 -1.26", "Se -2.02 -3.06 -1.26", "Se 1.23 -3.07 -1.15", "Se -2.04 2.61 -1.15", "Mo 1.17 -1.12 -2.76", "Mo -0.38 1.59 -2.76"]}}, "lone_adatom": {"binding_against_the_free_atom_eV": {"r²SCAN+rVV10": 0.97, "PBEsol": 1.45, "rev-vdW-DF2": 1.22}, "in_r²SCAN+rVV10": {"each_atom's_nearest_in_the_slab_ang": ["Se 2.71, Se 2.71, Se 2.71"], "heights_over_the_clean_slab's_highest_atom_but_H_ang": [1.91], "largest_move_of_a_slab_atom_but_H_ang": 0.06, "bader_charge_e": 0.48, "atoms'_Hirshfeld_moments_muB": [4.7], "moment_of_the_cell_muB": 6.0, "highest_filled_and_lowest_empty_level_on_the_mesh_from_the_vacuum_eV": [-4.32, -3.79]}}, "free_atom's_unpaired_electrons": {"r²SCAN+rVV10": 6.0, "PBEsol": 6.0, "rev-vdW-DF2": 6.0, "HSE06+D3(BJ)": 6.0}, "bulk_metal_cohesive_energy_eV": {"r²SCAN+rVV10": 5.99, "PBEsol": 7.12, "rev-vdW-DF2": 6.76}, "clean_slab_in_r²SCAN+rVV10": {"band_edges_from_the_vacuum_on_a_3x3_mesh_through_Gamma_eV": [-5.58, -4.01]}, "other_runs": "Those of the lone adatom, the clean slab and the other references are in this pair's record of two atoms, and each smaller cluster's in its own.", "notes_on_the_results": {"doubts": ["With 2 and 3 Mo a reacted structure lies lower in r²SCAN+rVV10, so the intact ones that the energies use are only metastable."]}, "run_times": ["relaxations with a learned potential, and not DFT, 4 runs (51 atoms): 1 to 11 s each on one shared H100.", "search for a cluster's structures on the learned potential PET-MAD-S v1.6.0 (51 atoms): 229 s on 8 vCPUs (AMD EPYC).", "search for a cluster's structures on the learned potential PET-OMat-S v1.0.0 (51 atoms): 214 s on 8 vCPUs (AMD EPYC).", "r²SCAN+rVV10 points of a first look at a cluster, in the DFT code, 7 runs (51 atoms): 188 to 1,310 s each on 8 vCPUs (AMD EPYC, AMD EPYC 9755, Intel Xeon).", "r²SCAN+rVV10 points of a first look at a cluster (first steps chosen on PET-MAD-S v1.6.0, corrected to them), in the DFT code, 3 runs (51 atoms): 392 to 580 s each on 8 vCPUs (AMD EPYC).", "r²SCAN+rVV10 points of a first look at a cluster (first steps chosen on PET-OMat-S v1.0.0, corrected to them), in the DFT code, 5 runs (51 atoms): 281 to 776 s each on 8 vCPUs (AMD EPYC, AMD EPYC 9755, Intel Xeon).", "r²SCAN+rVV10 points that relax a cluster (first steps chosen on PET-OMat-S v1.0.0, corrected to them), in the DFT code, 3 runs (51 atoms): 71 to 372 s each on 8 vCPUs (AMD EPYC 9755).", "r²SCAN+rVV10 points that relax a cluster (first steps chosen on PET-MAD-S v1.6.0, corrected to them), in the DFT code, 2 runs (51 atoms): 168 to 279 s each on 8 vCPUs (AMD EPYC 9755).", "r²SCAN+rVV10 points that relax a cluster, in the DFT code, 3 runs (51 atoms): 163 to 600 s each on 8 vCPUs (AMD EPYC 9755).", "r²SCAN+rVV10 points that relax a cluster, with the search for lower states (first steps chosen on PET-MAD-S v1.6.0, corrected to them), in the DFT code, 2 runs (51 atoms): 582 to 774 s each on 16 vCPUs (AMD EPYC).", "r²SCAN+rVV10 points that relax a cluster, with the search for lower states, in the DFT code (51 atoms): 1,144 s on 16 vCPUs (Intel Xeon).", "r²SCAN+rVV10 points that relax a cluster, with the search for lower states (first steps chosen on PET-OMat-S v1.0.0, corrected to them), in the DFT code (51 atoms): 312 s on 16 vCPUs (AMD EPYC).", "PBEsol points that relax a cluster, with the search for lower states (first steps chosen on PET-MAD-S v1.6.0, corrected to them), in the DFT code (51 atoms): 466 s on 16 vCPUs (Intel Xeon).", "rev-vdW-DF2 points that relax a cluster, with the search for lower states (first steps chosen on PET-MAD-S v1.6.0, corrected to them), in the DFT code (51 atoms): 232 s on 16 vCPUs (AMD EPYC).", "r²SCAN+rVV10 single points of a cluster lifted off its slab, with the search for lower states, in the DFT code, 2 runs (3 atoms): 177 to 260 s each on 8 vCPUs (Intel Xeon).", "PBEsol points that relax a cluster, with the search for lower states, in the DFT code (51 atoms): 523 s on 16 vCPUs (Intel Xeon).", "rev-vdW-DF2 points that relax a cluster, with the search for lower states, in the DFT code (51 atoms): 562 s on 16 vCPUs (Intel Xeon)."]}